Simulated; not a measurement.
{"reaction": "Si(CH3)2(N(CH3)2)2 + Si(NH2)4 → Si(CH3)2(N(CH3)2)(NHSi(NH2)3) + HN(CH3)2", "site": "Si(NH2)4 stands for an amino group. The surface is silicon nitride.", "what": "Exchange. It breaks Si–N and H–N, and makes Si–N and H–N.", "about": "In area-selective deposition, unwanted growth often starts at a few sites or flaws of the surface that should stay bare. This is one first reaction at such a site, of a precursor, a fragment of one, an inhibitor, a co-reactant or a by-product. The second reactant is a small molecule that stands for one site of a surface, and its other groups only cap the bonds that would go on into the solid. It's free in the gas, so it lacks the solid's stiffness, crowding and neighbouring sites, and a cap that bends round and binds can set a value or a trend. Each molecule is taken as a monomer, though some dimerise, as many of Al's do. The entropies and rates are those of two free molecules, so they don't give a chance of sticking to a surface. The reaction was listed by rule, so the same pair may react faster in another way, and its molecules may never have been made. A complex may be held by a cap, and needn't be the lowest. Formulas show which atoms were joined at the start, and no multiple bonds.", "method": {"program": "PySCF 2.15.1, in Gaussian basis sets with density fitting. Elements beyond Kr have scalar-relativistic core potentials, and lighter ones no relativity.", "search": "The learned potential OrbMol-v2 searched each molecule's shapes, conformers and spins. It sought the path from random guesses with the bonds half made, and by drawing the free molecules together, and followed each saddle down on both sides. Isomers of one complex are taken to interconvert freely.", "structures": "The lowest few forms of each molecule and the lowest path's saddles were relaxed in ωB97X-D3(BJ), in def2-TZVP with def2-SVP on C and H. So were that path's intermediates, and the reactants' complex and the deepest one where the potential binds them by over 34 kJ/mol, in one whole spin. That functional also gave the harmonic vibrations (by finite differences), the dipoles, the Mayer bond orders and the Hirshfeld charges, whose free atoms are spherical, spin-restricted Hartree–Fock ones.", "energies": "Single points on those structures in def2-TZVPD, with no counterpoise correction. ωB97M-V is the main method, and each molecule has the spin that is lowest in it. Open shells are unrestricted, and so is a singlet saddle, pair's complex or molecule with a partly filled d shell, where ωB97X-D3(BJ) finds that lower. Those states were tested for stability only in that functional, from which the others start. The d⁰ molecules of Cr, Ru and Os were tested too, unless a doubt says otherwise, but are taken as open shells only where all four functionals prefer that by 8 kJ/mol or more, since exact exchange favours it. Other singlet molecules are restricted and untested. r²SCAN has no exact exchange, and usually puts barriers too low. Spin–orbit coupling is left out, but for the levels of free O, OH and halogen atoms, which are from separate first-order PBE0 runs in our DFT code.", "thermal_terms": "Ideal gases at 1 bar, of rigid rotors with unscaled harmonic vibrations, each in one conformer. The entropy of modes under about 100 cm⁻¹ is damped by Grimme's formula. All the methods share these terms.", "rates": "Transition-state theory from the free reactants over each saddle, with Eckart's tunnelling. That is in series with their meeting, as hard spheres 5 Å across, and with the products' parting, by detailed balance with such a meeting (or for a single product, with its falling apart at kT/h). They're forward rates, in the limit of high pressure, with any complex in a steady state. An error of 10 kJ/mol changes one eightfold at 300 °C. The shared entropies' error can be tenfold too, and isn't in the spread."}, "known_errors": ["Against measurements on small molecules, ωB97M-V missed three of our five marks. Its reaction enthalpies are off by 7 kJ/mol on average (8%) in 27 cases with no transition metal, which passed, and by 20 (24%) in 14 with one, which missed. Its 16 rates of abstraction are off threefold on average, which passed. Its 12 other rates are off twentyfold, and their changes between like cases by 106%, which missed. The worst are its only two of transition metals: Ti(NMe2)4 with NH3 is ten million times too slow, for no known reason, and Fe(CO)4 with H2, which changes spin, 20,000 times too fast. Its 20 activation energies are off by 7 kJ/mol (42%), which missed. In that order CCSD(T), which lacks that Ti case, is off by 6%, 16%, elevenfold, eightfold and 21%. Four more cases have no calculated rate. Nearly all the rates are of silanes and germanes, and none is of Mo, W, Ru, Rh or Ir, nor of an exchange between centres, a silylation, an addition to an oxo or a transfer of O.", "In 47 random cases with a rate, most of them small, a separate search from other random starts gave one over ten times higher in 1 (2%), by 300,000 times, and over ten times lower in 2.", "DFT refines only the potential's lowest saddle for a stage, unless that fails. ", "No site's model was checked against a measurement on a surface. So a small difference between two sites may be chance."], "molecules": {"Si(CH3)2(N(CH3)2)2": {"spin": "singlet", "reacting_bonds": ["Si–N 1.73 Å, order 1.09"], "charges_e": ["Si +0.43"], "dipole_D": 0.1, "symmetry_number": 2}, "Si(NH2)4": {"spin": "singlet", "reacting_bonds": ["H–N 1.01 Å, order 0.95"], "dipole_D": 0.01, "symmetry_number": 4}, "Si(CH3)2(N(CH3)2)(NHSi(NH2)3)": {"spin": "singlet", "reacting_bonds": ["Si–N 1.72 Å, order 1.12"], "charges_e": ["Si +0.44"], "dipole_D": 0.62, "symmetry_number": 1}, "HN(CH3)2": {"spin": "singlet", "reacting_bonds": ["H–N 1.01 Å, order 0.98"], "dipole_D": 1.07, "symmetry_number": 1}}, "reaction_enthalpy_at_298_K_kJ_mol": {"ωB97M-V": -15.5, "PW6B95-D3(BJ)": -16.1, "PBE0-D3(BJ)": -17.0, "r²SCAN-D4": -16.0, "range": "1.5 kJ/mol, 9% of their mean size", "signs": "agree"}, "of_which_zero_point_kJ_mol": 2.5, "reaction_entropy_at_298_K_J_mol_K": 3.0, "ωB97M-V_reaction_free_energy_at_1_bar_kJ_mol": {"100 °C": -16.5, "200 °C": -16.4, "300 °C": -16.2, "400 °C": -15.9}, "paths": [{"whole_spin": "singlet", "tries": 224, "path": "The lowest found. A lower one may exist.", "stages": [{"saddle_between": "the reactants' complex and the products' complex, by descents on the potential, whose saddle is like this one", "imaginary_mode_cm-1": "214i", "enthalpy_over_the_free_reactants_at_298_K_kJ_mol": {"ωB97M-V": 130.6, "PW6B95-D3(BJ)": 131.4, "PBE0-D3(BJ)": 125.7, "r²SCAN-D4": 126.7, "range": "5.7 kJ/mol, 4% of their mean size", "signs": "agree"}, "of_which_zero_point_kJ_mol": 6.5, "entropy_at_298_K_J_mol_K": -204.0, "parting": ["Si–N 1.91 Å, order 0.72", "H–N 1.57 Å, order 0.25"], "forming": ["Si–N 2.38 Å, order 0.39", "H–N 1.10 Å, order 0.72"], "charge_on_the_first_reactants_atoms_e": 0.25, "structure_Å": "C 0.00 0.00 0.00; H -0.59 0.74 -0.56; H 0.83 -0.35 -0.63; H 0.42 0.48 0.90; N -0.85 -1.13 0.38; C -1.93 -0.74 1.29; H -2.62 -0.04 0.78; H -2.48 -1.63 1.62; H -1.51 -0.23 2.18; Si -1.43 -2.21 -1.09; C -0.10 -2.63 -2.33; H 0.88 -2.20 -2.09; H 0.03 -3.73 -2.31; H -0.37 -2.33 -3.36; C -2.74 -3.47 -0.68; H -3.67 -3.32 -1.25; H -2.32 -4.45 -0.94; H -2.97 -3.51 0.40; N -2.34 -0.95 -1.94; C -3.72 -0.61 -1.65; H -4.36 -0.70 -2.55; H -3.82 0.43 -1.28; H -4.14 -1.27 -0.88; C -1.78 -0.03 -2.90; H -2.29 -0.09 -3.88; H -1.86 1.02 -2.57; H -0.71 -0.23 -3.07; N -1.34 -6.10 1.17; H -0.88 -6.82 0.63; H -2.31 -6.01 0.89; Si -0.42 -4.67 1.52; N 1.06 -5.36 2.11; H 1.86 -4.76 2.25; H 1.03 -6.10 2.78; N -0.04 -3.49 0.36; H 0.83 -3.72 -0.11; H -0.27 -1.99 0.75; N -1.50 -3.88 2.66; H -1.12 -3.07 3.13; H -1.92 -4.49 3.34"}]}], "rates": {"°C": [100, 200, 300, 400], "log10_rate_constant_cm3_per_molecule_and_s": {"ωB97M-V": [-35.4, -31.4, -28.8, -26.9], "PW6B95-D3(BJ)": [-35.5, -31.5, -28.8, -27.0], "PBE0-D3(BJ)": [-34.7, -30.8, -28.3, -26.5], "r²SCAN-D4": [-34.8, -30.9, -28.4, -26.6], "range": [0.8, 0.7, 0.5, 0.5]}, "ωB97M-V_log10_chance_per_collision": [-25.9, -21.9, -19.3, -17.5], "ωB97M-V_limited_at_300_°C_by": "a saddle", "ωB97M-V_tunnelling_factor_at_the_highest_saddle": [1.0, 1.0, 1.0, 1.0]}, "run_times": ["search over shapes, conformers and spins, with the learned potential OrbMol-v2, 2 runs (27 to 30 atoms): 131 to 133 s each on 16 vCPUs (AMD EPYC, Intel Xeon).", "ωB97X-D3(BJ) relaxations and vibrations, and single points in four functionals, in PySCF, 2 runs (13 to 27 atoms): 249 to 2,065 s each on 8 vCPUs (AMD EPYC).", "search over shapes, conformers and spins, with the learned potential OrbMol-v2, 2 runs (10 to 13 atoms): 25 to 44 s each on 4 vCPUs (AMD EPYC).", "ωB97X-D3(BJ) relaxations and vibrations, and single points in four functionals, in PySCF (30 atoms): 3,060 s on 16 vCPUs (AMD EPYC).", "ωB97X-D3(BJ) relaxations and vibrations, and single points in four functionals, in PySCF (10 atoms): 95 s on 4 vCPUs (AMD EPYC).", "search for a reaction's path, with the learned potential OrbMol-v2, 2 runs (40 atoms): 1,821 to 3,306 s each on 16 vCPUs (AMD EPYC, Intel Xeon).", "ωB97X-D3(BJ) saddle search and vibrations, and single points in four functionals, in PySCF (40 atoms): 3,280 s on 32 vCPUs (AMD EPYC)."]}